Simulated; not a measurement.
{"film": "amorphous In–Ga oxide (In:Ga = 1:1)", "defect": "one Cl in place of an O", "series": "Cl atoms in place of O in amorphous In–Ga oxide (In:Ga = 1:1), from site to site", "method": "Plane-wave PAW DFT in our DFT code, at the one k-point (¼, ¼, ¼) and at the film's own fixed lattice. r²SCAN found the structures, with the middle of a smooth cutoff at 330 eV in the searches and then at 540 eV. HSE06, DD-PBE0 and HISS are single points at those structures, at 510 eV. DD-PBE0 has 1/ε∞ = 0.275 of exact exchange, by the film's calculated ε∞, and HISS is a double range-separated hybrid. An even number of electrons was relaxed without spin, and then tested for a lower magnetic state in r²SCAN, but not in the hybrids. \"HSE06, relaxed\" is no single point, but has each structure converged again in HSE06. At each charge DFT relaxed starting structures about the site. Where a first round of those gave a form of the wanted sort, with an even number of electrons, a learned potential proposed more. The lowest form of that sort was taken, which needn't be the lowest in the cell. Where hops were searched, it then settled, step by step, into any lower minimum that it reaches with its charge kept, either over less than 0.2 eV or, if that minimum is no hop away, by a way no higher than its lowest hop. The film wasn't annealed about it. At +1 it's the ion Cl⁻ at the chosen O's site, or within 2.5 Å of it. At −1, r²SCAN searched for a form that traps two further electrons on metals, of which one lies within 4.2 Å of that site or of the ion. Where there is none, or the level (+1/−1) lies over the conduction edge, it's a shallow donor as far as this search shows, and any such trap is at most metastable. Its starts had the ion at or beside its site, so that form and level are for an ion that has had no time to diffuse away. Parting into a neutral vacancy and a distant ion is often lower, and is estimated apart, where both were calculated. That adds the vacancy's formation energy to that of the added ion that is its cell's lowest in r²SCAN, with no interaction or barrier. Charge 0 wasn't searched, since all three traps of one electron that we tested gave it to the band in a larger cell. A hop moves the defect by over 1.5 Å, or changes which anions are bonded to each other. It keeps its charge all the way, and in r²SCAN has a barrier back of at least 0.15 eV. Ways on which the charge leaves for a band weren't aimed at, and don't count. A move of under 2.5 Å counts only if the ion both loses a metal and gains one. Changing places with an O was hardly searched. A hop may only cross the void that it's in, and leaving that can take several times as much, so the lowest doesn't show how mobile it is. Its hops were aimed at places between the film's atoms. Most leave its own site vacant, though an O may move in. Those by way of a second vacancy, which may be far lower, weren't searched. A hop's barrier is r²SCAN's highest saddle over the start, with no zero-point energy or correction for images. Where it has several, those within 0.1 eV of that one were tested too, and some lower ones, as where its prefactor is large. Its rate adds the waiting time over any of them that lengthens the wait by a quarter or more in some method. An untested one may still be the slowest. A rate is along that one way, and counts no time in any minimum but the start. A hop's end may fall further. A single hop may be undone, so these aren't the activation energies of diffusion. Climbing-image nudged elastic bands (NEBs) ran towards the likeliest neighbouring minima. A saddle was sought at each hump, and any that converged was relaxed down both sides, until saddles, or NEBs with no hump, joined the two ends, or a few rounds had run. The lowest hops found are given, with each sort of end in turn. Rates are from harmonic transition-state theory with quantum modes and no thermal expansion, times Skodje and Truhlar's tunnelling factor for a parabolic barrier. A prefactor is one saddle's rate divided by exp(−barrier/kT), so it includes the zero-point energy, which the barrier leaves out. Every method's rate has r²SCAN's prefactor, in which any other mode within 15 cm⁻¹ of zero counts as 15. The modes are the whole cell's, at the lower cutoff. Structures and charges are r²SCAN's. A way that was still unjoined after a few rounds of NEBs was dropped, unless those put it under every joined hop, in which case more were run. In, Ga and Zn count as bonded to O, F or N within 2.65, 2.35 and 2.5 Å, and to Cl within 0.35 more. Two anions are bonded within 2.1 Å, or 2.3 with Cl. A metal's count of O leaves out an added O₂. Its bond to O is broken or made if it passes that length by 0.15 Å on both sides.", "film's_making": "The film is modelled by 8 cubic, periodic and stoichiometric cells of 180 atoms, with no surface and no hydrogen of their own. A learned potential cooled each from a melt, at 10 K/ps from 1,900 to 700 K, at no pressure. r²SCAN relaxed the cells to zero pressure, though a cube keeps a shear stress of about 1 GPa, and aged them: it put a vacancy (neutral, and +2) or a proton at each O, or a hydride beside each metal atom, relaxed, undid that and relaxed again, and kept any form that was over 0.04 eV lower with no O–O or metal–metal bond. A wider search can still find lower ones. A sputtered or ALD film isn't made so, and its structure may differ.", "known_errors": "At 14 sites of seven such defects in two compositions, r²SCAN's search was repeated with about twice the starts and paths. Two, of F and Cl in an O's place, found lower starts and hadn't ended. Of the others' 14 lowest barriers, eight stayed within 0.05 eV, and six fell, by 3 to 23%, so a lower hop is often missed. Converged again in cells four times as large, in r²SCAN at the lower cutoff, 13 barriers moved by 0.06 eV (root mean square; 4% of their mean), and one of them by about 20%. Another, which moves 26 atoms, didn't converge there. At the same structures, 94 r²SCAN barriers, none of them O₂'s, differed in VASP by 0.05 eV (root mean square; 4% of their mean), and the oxide ion's by 9%. Against the RPA at the same structures, 131 barriers of F, Cl, N₂ and the oxide ion differed by 8% in r²SCAN, 4% in HSE06, 5% in DD-PBE0 and 14% in HISS (root mean squares, over their mean of 1.3 eV). These defects' prefactors weren't tested, and nor was the harmonic approximation.", "lab_check": "We know of no measured barrier or rate that is surely this defect's, so these values are unchecked.", "cell": {"atoms": "In36 Ga36 O108", "side_Å": 13.26, "film's_density_g/cm³": 6.02}, "site": "cell 7, site 116 (Ga3), an O that was chosen at random, apart from its cell's others", "charges": [{"charge": "+1", "start": {"it_is": "a chloride ion", "its_anions": [{"atom": "Cl", "its_metals_(and_how_many_O_each_has)": "Ga at 2.33 Å (3 O), Ga at 2.35 Å (3 O)", "Bader_charge_e": -0.66}]}, "search": "18 relaxations at neighbouring places, 20 NEBs and 10 saddles, some of which may be the same", "hops": [{"hop": "Cl moves to another place", "its_move_Å": 3.82, "its_metals": {"kept": "none", "lost": "Ga2", "gained": "InGa"}, "from_its_site_at_the_start_and_the_end_Å": [0.4, 3.7], "an_O_ends_within_1_Å_of_where_it_was": false, "saddles_on_the_way": 3, "film's_change": {"furthest_move": "Cl by 3.82 Å", "move_over_0.5_Å": "1 Cl, 6 O and 2 Ga", "bonds_broken": "1 Ga–O", "bonds_made": "2 In–O and 4 Ga–O"}, "saddle": {"its_unstable_mode_moves_most": "Cl", "its_anions": [{"atom": "Cl", "its_metals_(and_how_many_O_each_has)": "Ga at 2.42 Å (5 O), Ga at 2.55 Å (4 O), In at 2.87 Å (5 O)", "Bader_charge_e": -0.69}], "atoms_within_3.5_Å_of_the_moving_Cl_xyz": "Cl 0.00 0.00 0.00; Ga 1.92 -1.17 0.90; Ga -1.98 1.20 1.08; O -2.71 -0.24 0.21; O 2.17 -1.27 -1.09; O -0.66 2.48 1.05; O 0.74 -2.68 0.71; In 0.45 -2.40 -1.51; O 2.72 0.84 0.38; Ga 2.72 0.60 -1.56; In 1.71 2.61 1.02; O -1.68 2.41 -1.76; In -2.49 -2.35 0.35", "imaginary_wavenumber_cm⁻¹": 82}, "end": {"it_is": "a chloride ion", "its_anions": [{"atom": "Cl", "its_metals_(and_how_many_O_each_has)": "Ga at 2.52 Å (5 O), In at 2.76 Å (5 O)", "Bader_charge_e": -0.7}]}, "end_over_the_start_eV": {"r²SCAN": 1.38, "HSE06": 1.59, "DD-PBE0": 1.64, "HISS": 1.94, "HSE06, relaxed": 1.62}, "barrier_eV": {"r²SCAN": 2.12, "HSE06": 2.25, "DD-PBE0": 2.29, "HISS": 2.53, "HSE06, relaxed": 2.27}, "barrier's_range_across_methods": {"eV": 0.41, "percent_of_their_mean": 18}, "zero-point_change_eV": -0.03, "rates": {"100 °C": {"prefactor_THz": 6.9, "log10_of_the_rate_per_second": {"r²SCAN": -15.8, "HSE06": -17.5, "DD-PBE0": -18.0, "HISS": -21.4, "HSE06, relaxed": -17.9}, "range_in_decades": 5.5}, "250 °C": {"prefactor_THz": 5.9, "log10_of_the_rate_per_second": {"r²SCAN": -7.7, "HSE06": -8.9, "DD-PBE0": -9.3, "HISS": -11.6, "HSE06, relaxed": -9.1}, "range_in_decades": 3.9}, "400 °C": {"prefactor_THz": 5.5, "log10_of_the_rate_per_second": {"r²SCAN": -3.2, "HSE06": -4.1, "DD-PBE0": -4.4, "HISS": -6.2, "HSE06, relaxed": -4.3}, "range_in_decades": 3.1}}}], "barriers_of_the_other_hops_that_were_found,_in_r²SCAN_at_the_lower_cutoff_eV": [2.59, 3.23], "notes": ["r²SCAN's search also met a minimum 0.84 eV under the start, with the defect 4.1 Å away and 10 of the atoms moved by over 0.5 Å."]}], "note_on_the_runs": "A run of rough relaxations has up to four, with the time of all and the steps of the longest.", "run_times": ["rough r²SCAN relaxations of a search, in our DFT code, 5 runs (180 atoms): 660 to 1,404 s each on 4 vCPUs (AMD EPYC, Intel Xeon).", "rough r²SCAN bands, with their saddles and descents, in our DFT code, 20 runs (180 atoms): 161 to 9,394 s each on 4 vCPUs (AMD EPYC, Intel Xeon).", "r²SCAN saddle search and single point, in our DFT code (180 atoms): 227 s on 8 vCPUs (AMD EPYC).", "single points in HSE06, DD-PBE0, HISS, with the search for lower states, in our DFT code, 2 runs (180 atoms): 43 to 46 s each on one H100.", "HSE06 saddle search and single point, in our DFT code (180 atoms): 30 s on one H100.", "r²SCAN relaxation and single point, in our DFT code (180 atoms): 407 s on 8 vCPUs (Intel Xeon).", "HSE06 relaxation and single point, in our DFT code (180 atoms): 22 s on one H100.", "the whole cell's rough r²SCAN force constants, by finite differences, in our DFT code (180 atoms): 16,507 s on 4 vCPUs (AMD EPYC).", "the whole cell's rough r²SCAN force constants, by finite differences, in our DFT code (180 atoms): 217 s on one H100."]}